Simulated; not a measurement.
{"material": "P6₃/mmc LiO(10-12) on Pm-3m Mg₃NF₃(100)", "family": "junctions of semiconductors and insulators", "design": {"substrate": "Mg3NF3", "film": "LiO", "fit": 1}, "method": "One abrupt interface between two stoichiometric slabs in vacuum, at 0 K, with the film strained to the substrate. Indices are on the axes of each space group's standard setting. Each crystal was relaxed beforehand in r²SCAN+rVV10 in VASP. The learned potential PET-MAD ranked its faces and endings, and with D3 chose the arrangement, and but for magnetic metals and some other magnets set the film's thinning and inner displacements and each slab's far face, which DFT holds as they are. r²SCAN+rVV10 in our DFT code (PAW, 480 eV, dipole correction) relaxed up to 6 Å on each side of the interface, and the same atoms of each slab alone, for up to three pairs of endings. The values are those of the pair with the highest work of separation less the cost of its two cuts, which is the potential's less what the bare slabs gain in DFT. Band edges are those of the unstrained bulk crystals in HSE06, plus any spin–orbit shift from r²SCAN in VASP, lined up by the atoms' potentials in each slab's middle, and followed to the interface along any field there.", "check_against_measurements": {"summary": "The valence offsets were compared with published measurements on 103 pairs, whatever face was measured, and the conduction offsets on 40, many of them derived from measured gaps. They were 0.91 and 0.93 eV off (root mean square). Half of the valence offsets were within 0.38 eV, but 19 missed by over 1 eV, and the worst by 3.9 eV. Sorted afterwards, those with a face that is said to be made neutral by a partly filled plane, or with a warning of a field, did no better than predicting no change, and those with a gap of over 6 eV were about 1.2 eV off. The work and the dipole are unchecked. About a fifth of the library was added after this comparison: most of its magnets, ordered alloys and semimetals, every crystal of over 24 atoms, and those with Pr, Nd or a noble gas.", "properties": {"valence offset": {"bar": "missed, with a mean error in a change of 0.92 eV, against a bar of 0.35 and 1.76 for predicting no change", "least_change_taken_as_resolved": "0.95 eV"}, "conduction offset": {"bar": "missed, with a mean error in a change of 0.70 eV, against a bar of 0.35 and 1.42 for predicting no change", "least_change_taken_as_resolved": "0.95 eV"}}}, "warnings": ["Nothing tests how far the two crystals would react in time, or whether this interface could be grown. Other faces, endings or oxygen contents can give very different values."], "substrate": {"formula": "Mg3NF3", "space_group": "Pm-3m", "lattice_lengths_A": [4.181, 4.181, 4.181], "face": "(100)", "cells_in_the_ending": 1, "outer_planes_before_relaxing": "Mg₂NF, MgF₂ at 2.1 Å", "on_the_relaxed_bare_face": "each element's outermost atom lies at a depth of 0.0 Å for F, 0.2 Å for Mg and 0.2 Å for N", "hse06_gap_eV": 5.48, "r2scan_rvv10_gap_without_spin_orbit_coupling_eV": 4.52, "spin_orbit_coupling_included": false, "bare_ionisation_energy_eV": 6.04, "bare_electron_affinity_eV": 0.55}, "film": {"formula": "LiO", "space_group": "P6_3/mmc", "lattice_lengths_A": [3.1, 3.1, 7.562], "face": "(10-12)", "cells_in_the_ending": 1, "outer_planes_before_relaxing": "O, LiO at 0.6 Å, Li₂O at 0.8 Å, Li at 1.2 Å", "on_the_relaxed_bare_face": "each element's outermost atom lies at a depth of 0.0 Å for O and 0.2 Å for Li", "note": "The lattice lengths are the unstrained crystal's, and the bare levels the strained film's.", "hse06_gap_eV": 4.36, "r2scan_rvv10_gap_without_spin_orbit_coupling_eV": 2.72, "spin_orbit_coupling_included": false, "bare_ionisation_energy_eV": 6.32, "bare_electron_affinity_eV": 1.96}, "fit": "2 cells of LiO(10-12) on 3 of Mg₃NF₃(100), with [1-210] along [011], in 52.4 Å² and 233 atoms; the film is strained by −4.4% and −4.6% in the plane and +3.1% along its normal", "values": {"valence_offset_eV": -0.39, "conduction_offset_eV": -1.51, "work_of_separation_J_per_m2": 1.32, "shortest_distance_across_A": 1.94, "interface_dipole_eV": -0.11, "alignment": "staggered (type II), with the lower conduction edge in LiO and the higher valence edge in Mg₃NF₃"}, "standard_errors": {}, "definitions": {"valence_offset_eV": "The film's valence edge less the substrate's.", "conduction_offset_eV": "The film's conduction edge less the substrate's.", "work_of_separation_J_per_m2": "The energy to part the interface into two relaxed slabs, with the film still strained.", "shortest_distance_across_A": "The shortest distance between an atom of the substrate and one of the film.", "interface_dipole_eV": "How far joining raises the film's levels against the substrate's, from where a common vacuum level puts them."}, "search": ["the learned potential PET-MAD, with D3's dispersion, relaxed 32 placings of 4 pairs of endings, and has a work of separation of 1.52 J/m² for this one", "Mg₃NF₃ ends, before relaxing and in one cell of its face, in Mg₂NF, MgF₂ at 2.1 Å", "LiO ends, before relaxing and in one cell of its face, in O, LiO at 0.6 Å, Li₂O at 0.8 Å, Li at 1.2 Å"], "other_endings": ["in the same DFT with Mg₃NF₃ ending in MgF₂, Mg₂NF at 2.1 Å, which ranks 0.18 J/m² behind: valence offset −0.69 eV, conduction offset −1.81 eV, dipole +0.31 eV and work of separation 1.15 J/m², with a bare ionisation energy of 5.32 eV for Mg₃NF₃ and Li–F nearest across (its joined cell's furthest atom, of O, moved 0.55 Å)", "in the same DFT with Mg₃NF₃ ending in MgF₂, Mg₂NF at 2.1 Å and LiO ending in LiO, Li at 0.4 Å, O at 1.2 Å, O at 1.7 Å (the cut goes through a plane of Li₂O₂, and leaves it partly filled, with LiO), which ranks 0.42 J/m² behind: valence offset +0.43 eV, conduction offset −0.69 eV, dipole +0.31 eV and work of separation 0.84 J/m², with a bare ionisation energy of 5.32 eV for Mg₃NF₃, a bare ionisation energy of 5.20 eV for LiO and Li–F nearest across (its joined cell's furthest atom, of O, moved 1.46 Å; less sure, for a rearranged joined cell and a rearranged bare slab)"], "bonding": "shortest distance across 1.94 Å (Li–F, the film's atom first); contacts within 1.17 times their covalent radii and 0.7 Å of both atoms' shortest: Li–F 1.9 per nm² at 1.94 Å, O–Mg 3.8 per nm² at 2.00 Å, Li–N 3.8 per nm² at 2.02–2.15 Å", "structure": {"cell_A": [[4.181, 4.181, 0.0], [-8.362, 4.181, 0.0], [0.0, 0.0, 51.2]], "symbols": "Mg F F Mg Mg N F Mg F F Mg Mg N F Mg F F Mg Mg N F Mg F F Mg Mg N F Mg F F Mg Mg N F Mg F F Mg Mg N F Mg F F Mg Mg N F Mg F F Mg Mg N F Mg F F Mg Mg N F Mg F F Mg Mg N F Mg F F Mg Mg N F Mg F F Mg Mg N F Mg F F Mg Mg N F Mg F F Mg Mg N F Mg F F Mg Mg N F O Li O Li Li O Li O O Li O Li Li O Li O O Li O Li Li O Li O O Li O Li Li O Li O O Li O Li Li O Li O O Li O Li Li O Li O O Li O Li Li O Li O O Li O Li Li O Li O O Li O Li Li O Li O O Li O Li Li O Li O O Li O Li Li O Li O O Li O Li Li O Li O O Li O Li Li O Li O O Li O Li Li O Li O O Li O Li Li O Li O O Li O Li Li O Li O", "substrate_atoms": 105, "positions_from_the_learned_potential_A": [[-2.09, 6.27, 6.62], [-2.1, 4.18, 6.55], [-4.19, 6.27, 6.56], [-4.18, 6.27, 8.65], [-2.1, 4.18, 8.65], [-2.09, 6.27, 8.68], [-4.18, 4.18, 8.69], [-2.09, 6.27, 10.77], [-2.09, 4.18, 10.77], [-4.18, 6.27, 10.77], [-4.18, 6.27, 12.86], [-2.09, 4.18, 12.86], [-2.09, 6.27, 12.86], [-4.18, 4.18, 12.86], [-2.09, 6.27, 14.96], [-2.09, 4.18, 14.96], [-4.18, 6.27, 14.96], [-4.18, 6.27, 17.05], [-2.09, 4.18, 17.05], [-2.09, 6.27, 17.05], [-4.18, 4.18, 17.05], [-2.09, 6.27, 19.14], [-2.09, 4.18, 19.14], [-4.18, 6.27, 19.14], [-4.18, 6.27, 21.24], [-2.09, 4.17, 21.25], [-2.08, 6.27, 21.22], [-4.18, 4.19, 21.22], [-2.0, 6.19, 23.31], [-2.06, 4.15, 23.32], [-4.22, 6.3, 23.27], [-4.15, 6.24, 25.26], [-2.12, 4.23, 25.72], [-2.12, 6.31, 25.32], [-4.19, 4.2, 25.39], [2.09, 2.09, 6.62], [-6.28, 4.18, 6.55], [-0.0, 2.09, 6.56], [-0.0, 2.09, 8.65], [-6.28, 4.18, 8.65], [2.09, 2.09, 8.68], [4.18, 4.18, 8.69], [2.09, 2.09, 10.77], [-6.28, 4.18, 10.77], [-0.0, 2.09, 10.77], [-0.0, 2.09, 12.86], [-6.27, 4.18, 12.86], [2.09, 2.09, 12.86], [0.0, 0.0, 12.86], [2.09, 2.09, 14.96], [-6.27, 4.18, 14.96], [-0.0, 2.09, 14.96], [-0.0, 2.09, 17.05], [-6.27, 4.18, 17.05], [2.09, 2.09, 17.05], [0.0, 0.0, 17.05], [2.09, 2.09, 19.14], [-6.27, 4.18, 19.14], [-0.0, 2.09, 19.14], [-0.01, 2.09, 21.25], [-6.27, 4.18, 21.24], [2.08, 2.1, 21.23], [0.0, 0.0, 21.23], [2.05, 2.14, 23.33], [-6.29, 4.23, 23.27], [0.0, 2.1, 23.39], [0.01, 2.1, 25.56], [-6.23, 4.16, 25.26], [-6.23, 6.24, 25.46], [-4.16, 8.34, 25.75], [-2.09, 2.09, 6.62], [2.08, 4.18, 6.55], [-0.0, 6.27, 6.56], [-0.0, 6.27, 8.65], [2.09, 4.18, 8.65], [-2.09, 2.09, 8.68], [-0.0, 4.18, 8.69], [-2.09, 2.09, 10.77], [2.09, 4.18, 10.77], [-0.0, 6.27, 10.77], [-4.18, 2.09, 12.86], [2.09, 4.18, 12.86], [-2.09, 2.09, 12.86], [-0.0, 4.18, 12.86], [-2.09, 2.09, 14.96], [2.09, 4.18, 14.96], [-4.18, 2.09, 14.96], [-4.18, 2.09, 17.05], [2.09, 4.18, 17.05], [-2.09, 2.09, 17.05], [-0.0, 4.18, 17.05], [-2.09, 2.09, 19.14], [2.09, 4.18, 19.14], [-4.18, 2.09, 19.14], [-4.17, 2.09, 21.25], [2.09, 4.19, 21.25], [-2.08, 2.09, 21.24], [0.0, 4.18, 21.23], [-2.11, 2.12, 23.42], [2.09, 4.19, 23.39], [0.03, 6.24, 23.32], [-4.22, 2.13, 25.72], [2.09, 4.18, 25.56], [-2.07, 2.07, 25.55], [0.02, 4.17, 25.87], [1.2, 2.98, 44.65], [-3.39, 5.49, 44.46], [-1.64, 5.82, 44.12], [-1.63, 3.72, 44.0], [-6.05, 6.05, 43.63], [-1.81, 1.81, 43.86], [2.09, 4.18, 43.66], [-2.56, 6.74, 43.32], [-5.12, 7.22, 42.45], [-3.5, 3.5, 42.18], [-1.67, 3.76, 41.8], [-1.76, 1.75, 41.79], [-3.85, 5.94, 41.64], [2.34, 3.93, 41.62], [-0.03, 0.03, 41.24], [-2.55, 4.63, 40.92], [-5.13, 5.14, 40.3], [-1.4, 3.49, 39.86], [-1.65, 1.67, 39.56], [2.44, 3.83, 39.48], [-3.83, 3.83, 39.48], [-6.02, 6.0, 39.41], [-4.18, 6.27, 39.1], [-0.44, 4.58, 38.62], [-3.05, 5.17, 38.08], [0.7, 3.49, 37.6], [2.54, 3.76, 37.3], [-5.92, 5.92, 37.22], [-1.74, 3.83, 37.22], [-3.92, 5.99, 37.15], [-2.08, 6.26, 36.84], [1.66, 4.58, 36.37], [-3.04, 3.07, 35.82], [2.79, 3.48, 35.35], [-3.73, 7.93, 35.04], [-3.82, 5.91, 34.96], [-1.73, 1.73, 34.96], [-3.92, 3.9, 34.89], [-2.08, 4.17, 34.59], [-0.42, 0.39, 34.11], [-0.94, 3.07, 33.57], [-5.56, 5.56, 33.09], [-3.72, 5.84, 32.79], [-3.82, 3.82, 32.71], [2.46, 3.81, 32.71], [-1.82, 3.89, 32.64], [0.02, 4.16, 32.33], [-4.6, 6.7, 31.88], [1.18, 3.01, 31.25], [-3.45, 5.55, 30.95], [-1.65, 5.84, 30.57], [-1.7, 3.78, 30.48], [-5.91, 5.91, 30.5], [-1.8, 1.8, 30.45], [2.13, 4.2, 29.95], [-2.54, 6.73, 29.72], [-5.13, 7.2, 28.76], [-3.43, 3.44, 28.72], [-1.63, 3.7, 28.45], [-1.91, 1.92, 27.73], [-3.72, 5.82, 28.53], [2.29, 3.96, 28.0], [-0.09, 0.1, 27.69], [-2.52, 4.61, 27.63], [-0.89, 0.89, 44.65], [-5.48, 3.4, 44.46], [-3.73, 3.73, 44.12], [0.46, 5.81, 44.0], [-3.96, 8.14, 43.63], [0.28, 3.9, 43.86], [0.0, 2.09, 43.66], [-4.65, 4.65, 43.32], [-7.21, 5.13, 42.45], [-1.41, 5.59, 42.18], [0.42, 5.85, 41.8], [0.34, 3.85, 41.79], [-5.94, 3.85, 41.64], [0.25, 1.84, 41.62], [2.06, 2.12, 41.24], [-4.64, 2.54, 40.92], [-3.04, 7.23, 40.3], [0.69, 5.58, 39.86], [0.44, 3.76, 39.56], [0.35, 1.74, 39.48], [-1.74, 5.92, 39.48], [-3.93, 8.09, 39.41], [-6.27, 4.18, 39.1], [-2.53, 2.49, 38.62], [-5.14, 3.08, 38.08], [-1.39, 1.4, 37.6], [0.45, 1.67, 37.3], [-3.83, 8.01, 37.22], [0.35, 5.92, 37.22], [-6.01, 3.9, 37.15], [-4.17, 4.17, 36.84], [-0.43, 2.49, 36.37], [-0.95, 5.16, 35.82], [0.7, 1.39, 35.35], [-5.82, 5.84, 35.04], [-5.91, 3.82, 34.96], [0.36, 3.82, 34.96], [-1.83, 5.99, 34.89], [0.01, 6.26, 34.59], [1.67, 2.48, 34.11], [1.15, 5.16, 33.57], [-3.47, 7.66, 33.09], [-5.81, 3.75, 32.79], [-1.72, 5.91, 32.71], [0.37, 1.72, 32.71], [0.27, 5.98, 32.64], [-2.07, 2.07, 32.33], [-6.69, 4.61, 31.88], [-0.9, 0.91, 31.3], [-5.54, 3.46, 30.95], [-3.74, 3.75, 30.59], [0.4, 5.88, 30.48], [-3.8, 7.98, 30.58], [0.3, 3.89, 30.38], [-0.02, 2.06, 29.94], [-4.62, 4.63, 29.72], [-7.19, 5.14, 28.76], [-1.35, 5.54, 28.68], [0.48, 5.81, 28.45], [0.3, 3.89, 28.28], [-5.81, 3.72, 28.53], [0.22, 1.89, 27.99], [2.03, 2.16, 27.47], [-4.6, 2.53, 27.63]], "relaxed_positions_A": [[-2.09, 6.27, 6.62], [-2.1, 4.18, 6.55], [-4.19, 6.27, 6.56], [-4.18, 6.27, 8.65], [-2.1, 4.18, 8.65], [-2.09, 6.27, 8.68], [-4.18, 4.18, 8.69], [-2.09, 6.27, 10.77], [-2.09, 4.18, 10.77], [-4.18, 6.27, 10.77], [-4.18, 6.27, 12.86], [-2.09, 4.18, 12.86], [-2.09, 6.27, 12.86], [-4.18, 4.18, 12.86], [-2.09, 6.27, 14.96], [-2.09, 4.18, 14.96], [-4.18, 6.27, 14.96], [-4.18, 6.27, 17.05], [-2.09, 4.18, 17.05], [-2.09, 6.27, 17.05], [-4.18, 4.18, 17.05], [-2.09, 6.27, 19.14], [-2.09, 4.18, 19.14], [-4.18, 6.27, 19.14], [-4.18, 6.27, 21.23], [-2.09, 4.17, 21.24], [-2.08, 6.27, 21.23], [-4.18, 4.18, 21.23], [-2.01, 6.2, 23.31], [-2.06, 4.16, 23.34], [-4.22, 6.3, 23.28], [-4.16, 6.24, 25.26], [-2.13, 4.22, 25.7], [-2.13, 6.32, 25.34], [-4.2, 4.2, 25.37], [2.09, 2.09, 6.62], [-6.28, 4.18, 6.55], [-0.0, 2.09, 6.56], [-0.0, 2.09, 8.65], [-6.28, 4.18, 8.65], [2.09, 2.09, 8.68], [4.18, 4.18, 8.69], [2.09, 2.09, 10.77], [-6.28, 4.18, 10.77], [-0.0, 2.09, 10.77], [0.0, 2.09, 12.86], [-6.27, 4.18, 12.86], [2.09, 2.09, 12.86], [0.0, 0.0, 12.86], [2.09, 2.09, 14.96], [-6.27, 4.18, 14.96], [0.0, 2.09, 14.96], [0.0, 2.09, 17.05], [-6.27, 4.18, 17.05], [2.09, 2.09, 17.05], [0.0, 0.0, 17.05], [2.09, 2.09, 19.14], [-6.27, 4.18, 19.14], [0.0, 2.09, 19.14], [-0.01, 2.09, 21.24], [-6.27, 4.18, 21.23], [2.08, 2.1, 21.23], [-0.0, 0.0, 21.24], [2.05, 2.13, 23.32], [-6.3, 4.23, 23.28], [0.0, 2.1, 23.41], [0.0, 2.1, 25.53], [-6.24, 4.16, 25.26], [-6.24, 6.24, 25.46], [-4.17, 8.35, 25.74], [-2.09, 2.09, 6.62], [2.08, 4.18, 6.55], [-0.0, 6.27, 6.56], [-0.0, 6.27, 8.65], [2.09, 4.18, 8.65], [-2.09, 2.09, 8.68], [-0.0, 4.18, 8.69], [-2.09, 2.09, 10.77], [2.09, 4.18, 10.77], [-0.0, 6.27, 10.77], [-4.18, 2.09, 12.86], [2.09, 4.18, 12.86], [-2.09, 2.09, 12.86], [0.0, 4.18, 12.86], [-2.09, 2.09, 14.96], [2.09, 4.18, 14.96], [-4.18, 2.09, 14.96], [-4.18, 2.09, 17.05], [2.09, 4.18, 17.05], [-2.09, 2.09, 17.05], [0.0, 4.18, 17.05], [-2.09, 2.09, 19.14], [2.09, 4.18, 19.14], [-4.18, 2.09, 19.14], [-4.17, 2.09, 21.24], [2.09, 4.19, 21.24], [-2.09, 2.09, 21.25], [0.0, 4.18, 21.24], [-2.12, 2.12, 23.41], [2.09, 4.18, 23.41], [0.02, 6.24, 23.34], [-4.22, 2.13, 25.7], [2.08, 4.18, 25.53], [-2.07, 2.07, 25.55], [0.03, 4.16, 25.89], [1.21, 2.97, 44.69], [-3.38, 5.47, 44.5], [-1.62, 5.8, 44.17], [-1.62, 3.71, 44.05], [-6.04, 6.04, 43.68], [-1.8, 1.79, 43.91], [2.11, 4.17, 43.71], [-2.55, 6.73, 43.37], [-5.11, 7.2, 42.5], [-3.48, 3.48, 42.23], [-1.66, 3.75, 41.85], [-1.74, 1.74, 41.84], [-3.84, 5.93, 41.69], [2.36, 3.91, 41.67], [-0.02, 0.02, 41.29], [-2.53, 4.62, 40.97], [-5.12, 5.12, 40.35], [-1.39, 3.48, 39.91], [-1.64, 1.66, 39.6], [2.45, 3.82, 39.53], [-3.82, 3.82, 39.52], [-6.01, 5.98, 39.45], [-4.17, 6.26, 39.15], [-0.42, 4.57, 38.67], [-3.03, 5.16, 38.13], [0.71, 3.47, 37.65], [2.55, 3.74, 37.35], [-5.91, 5.91, 37.27], [-1.73, 3.81, 37.27], [-3.91, 5.98, 37.2], [-2.07, 6.25, 36.89], [1.67, 4.56, 36.42], [-3.03, 3.06, 35.87], [2.81, 3.47, 35.4], [-3.72, 7.92, 35.09], [-3.81, 5.9, 35.01], [-1.72, 1.72, 35.01], [-3.9, 3.88, 34.94], [-2.06, 4.15, 34.63], [-0.41, 0.38, 34.16], [-0.93, 3.05, 33.61], [-5.55, 5.55, 33.14], [-3.71, 5.82, 32.83], [-3.8, 3.8, 32.75], [2.47, 3.8, 32.75], [-1.81, 3.88, 32.68], [0.03, 4.15, 32.38], [-4.59, 6.68, 31.94], [1.18, 3.0, 31.29], [-3.45, 5.55, 30.97], [-1.65, 5.83, 30.6], [-1.69, 3.78, 30.49], [-5.92, 5.92, 30.48], [-1.79, 1.79, 30.5], [2.12, 4.21, 29.95], [-2.53, 6.72, 29.74], [-5.12, 7.19, 28.78], [-3.43, 3.44, 28.73], [-1.63, 3.7, 28.46], [-1.93, 1.93, 27.69], [-3.72, 5.82, 28.52], [2.3, 3.95, 28.02], [-0.09, 0.09, 27.68], [-2.51, 4.61, 27.63], [-0.88, 0.88, 44.69], [-5.47, 3.38, 44.5], [-3.71, 3.71, 44.17], [0.48, 5.8, 44.05], [-3.95, 8.13, 43.68], [0.3, 3.89, 43.91], [0.01, 2.08, 43.71], [-4.64, 4.64, 43.37], [-7.2, 5.11, 42.5], [-1.39, 5.58, 42.23], [0.43, 5.84, 41.85], [0.35, 3.83, 41.84], [-5.93, 3.84, 41.69], [0.26, 1.82, 41.67], [2.07, 2.11, 41.29], [-4.62, 2.53, 40.97], [-3.03, 7.22, 40.35], [0.7, 5.57, 39.91], [0.45, 3.75, 39.6], [0.36, 1.73, 39.53], [-1.73, 5.91, 39.52], [-3.92, 8.07, 39.45], [-6.26, 4.17, 39.15], [-2.51, 2.48, 38.67], [-5.12, 3.07, 38.13], [-1.38, 1.38, 37.65], [0.46, 1.65, 37.35], [-3.82, 8.0, 37.27], [0.36, 5.9, 37.27], [-6.0, 3.89, 37.2], [-4.16, 4.16, 36.89], [-0.42, 2.47, 36.42], [-0.94, 5.15, 35.87], [0.71, 1.38, 35.4], [-5.81, 5.83, 35.09], [-5.9, 3.81, 35.01], [0.37, 3.81, 35.01], [-1.81, 5.97, 34.94], [0.03, 6.24, 34.63], [1.68, 2.47, 34.16], [1.16, 5.14, 33.61], [-3.46, 7.64, 33.14], [-5.8, 3.73, 32.83], [-1.71, 5.89, 32.75], [0.38, 1.71, 32.75], [0.28, 5.97, 32.68], [-2.06, 2.06, 32.38], [-6.68, 4.59, 31.94], [-0.9, 0.9, 31.33], [-5.54, 3.46, 30.97], [-3.74, 3.74, 30.61], [0.41, 5.87, 30.49], [-3.81, 7.99, 30.56], [0.3, 3.88, 30.42], [-0.03, 2.06, 29.95], [-4.62, 4.62, 29.74], [-7.18, 5.13, 28.78], [-1.35, 5.53, 28.68], [0.49, 5.81, 28.46], [0.29, 3.89, 28.23], [-5.82, 3.72, 28.52], [0.23, 1.88, 28.02], [2.02, 2.16, 27.47], [-4.6, 2.52, 27.63]], "largest_force_eV_per_A": 0.047}, "run_times": ["structure search with the learned potential PET-MAD and D3 (233 atoms): 605 s on 16 vCPUs (AMD EPYC).", "r²SCAN+rVV10 potentials and edges of a bulk crystal in our DFT code, 2 runs (7 to 8 atoms): 4 to 17 s each on 16 vCPUs (AMD EPYC, Intel Xeon).", "HSE06 band edges of a bulk crystal in our DFT code, 2 runs (7 to 8 atoms): 3 to 4 s each on 16 vCPUs (AMD EPYC, Intel Xeon).", "r²SCAN+rVV10 relaxation of a slab in our DFT code, 7 runs (105 to 233 atoms): 46 to 681 s each on 16 vCPUs (AMD EPYC, Intel Xeon).", "r²SCAN+rVV10 single point of a slab in our DFT code, 7 runs (105 to 233 atoms): 41 to 956 s each on 16 vCPUs (AMD EPYC, Intel Xeon)."]}